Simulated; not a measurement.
{"material": "Cmcm MgTi₂O₅(001) on Ima2 Ca₂Al₂O₅(010)", "family": "junctions of semiconductors and insulators", "design": {"substrate": "Ca2Al2O5", "film": "MgTi2O5", "fit": 1}, "method": "One abrupt interface between two stoichiometric slabs in vacuum, at 0 K, with the film strained to the substrate. Indices are on the axes of each space group's standard setting. Each crystal was relaxed beforehand in r²SCAN+rVV10 in VASP. The learned potential PET-MAD ranked its faces and endings, and with D3 chose the arrangement, and but for magnetic metals and some other magnets set the film's thinning and inner displacements and each slab's far face, which DFT holds as they are. r²SCAN+rVV10 in our DFT code (PAW, 480 eV, dipole correction) relaxed up to 6 Å on each side of the interface, and the same atoms of each slab alone, for up to three pairs of endings. The values are those of the pair with the highest work of separation less the cost of its two cuts, which is the potential's less what the bare slabs gain in DFT. Band edges are those of the unstrained bulk crystals in HSE06, plus any spin–orbit shift from r²SCAN in VASP, lined up by the atoms' potentials in each slab's middle, and followed to the interface along any field there.", "check_against_measurements": {"summary": "The valence offsets were compared with published measurements on 103 pairs, whatever face was measured, and the conduction offsets on 40, many of them derived from measured gaps. They were 0.91 and 0.93 eV off (root mean square). Half of the valence offsets were within 0.38 eV, but 19 missed by over 1 eV, and the worst by 3.9 eV. Sorted afterwards, those with a face that is said to be made neutral by a partly filled plane, or with a warning of a field, did no better than predicting no change, and those with a gap of over 6 eV were about 1.2 eV off. The work and the dipole are unchecked. About a fifth of the library was added after this comparison: most of its magnets, ordered alloys and semimetals, every crystal of over 24 atoms, and those with Pr, Nd or a noble gas.", "properties": {"valence offset": {"bar": "missed, with a mean error in a change of 0.92 eV, against a bar of 0.35 and 1.76 for predicting no change", "least_change_taken_as_resolved": "0.95 eV"}, "conduction offset": {"bar": "missed, with a mean error in a change of 0.70 eV, against a bar of 0.35 and 1.42 for predicting no change", "least_change_taken_as_resolved": "0.95 eV"}}}, "known_limit": "Our DFT code often warns that a k-mesh, which is shifted off Γ, lacks the crystal's symmetry. For 107 bulk crystals with that warning, the HSE06 gaps were within 0.1 eV of VASP's. Its effect on the slabs is untested.", "warnings": ["Nothing tests how far the two crystals would react in time, or whether this interface could be grown. Other faces, endings or oxygen contents can give very different values."], "caution": "Some of these results are doubtful; see the notes after them.", "substrate": {"formula": "Ca2Al2O5", "space_group": "Ima2", "lattice_lengths_A": [14.377, 5.391, 5.214], "face": "(010)", "cells_in_the_ending": 1, "outer_planes_before_relaxing": "O₂, O at 0.6 Å, Ca₂AlO₂ at 1.1 Å, Ca₂Al₂O₂ at 1.5 Å (the cut goes through a plane of O₄, and leaves it partly filled, with O₂)", "on_the_relaxed_bare_face": "each element's outermost atom lies at a depth of 0.0 Å for O, 0.8 Å for Ca and 0.8 Å for Al", "hse06_gap_eV": 5.29, "r2scan_rvv10_gap_without_spin_orbit_coupling_eV": 4.25, "spin_orbit_coupling_included": false, "bare_ionisation_energy_eV": 7.18, "bare_electron_affinity_eV": 1.89}, "film": {"formula": "MgTi2O5", "space_group": "Cmcm", "lattice_lengths_A": [3.732, 9.705, 9.969], "face": "(001)", "cells_in_the_ending": 1, "outer_planes_before_relaxing": "O, TiO at 0.5 Å, TiO at 1.8 Å, O at 2.3 Å", "on_the_relaxed_bare_face": "each element's outermost atom lies at a depth of 0.0 Å for O, 0.7 Å for Ti and 3.6 Å for Mg", "note": "The lattice lengths are the unstrained crystal's, and the bare levels the strained film's.", "hse06_gap_eV": 4.45, "r2scan_rvv10_gap_without_spin_orbit_coupling_eV": 3.23, "spin_orbit_coupling_included": false, "bare_ionisation_energy_eV": 8.09, "bare_electron_affinity_eV": 3.64}, "fit": "4 cells of MgTi₂O₅(001) on 1 of Ca₂Al₂O₅(010), with [1-10] along [001], in 75.0 Å² and 254 atoms; the film is strained by +3.3% and +0.2% in the plane and −1.2% along its normal", "values": {"valence_offset_eV": -0.92, "conduction_offset_eV": -1.76, "work_of_separation_J_per_m2": 2.18, "shortest_distance_across_A": 1.79, "interface_dipole_eV": -0.01, "alignment": "staggered (type II), with the lower conduction edge in MgTi₂O₅ and the higher valence edge in Ca₂Al₂O₅"}, "standard_errors": {}, "definitions": {"valence_offset_eV": "The film's valence edge less the substrate's.", "conduction_offset_eV": "The film's conduction edge less the substrate's.", "work_of_separation_J_per_m2": "The energy to part the interface into two relaxed slabs, with the film still strained.", "shortest_distance_across_A": "The shortest distance between an atom of the substrate and one of the film.", "interface_dipole_eV": "How far joining raises the film's levels against the substrate's, from where a common vacuum level puts them."}, "search": ["the learned potential PET-MAD, with D3's dispersion, relaxed 32 placings of 2 pairs of endings, and has a work of separation of 2.29 J/m² for this one", "Ca₂Al₂O₅ ends, before relaxing and in one cell of its face, in O₂, O at 0.6 Å, Ca₂AlO₂ at 1.1 Å, Ca₂Al₂O₂ at 1.5 Å (the cut goes through a plane of O₄, and leaves it partly filled, with O₂)", "MgTi₂O₅ ends, before relaxing and in one cell of its face, in O, TiO at 0.5 Å, TiO at 1.8 Å, O at 2.3 Å"], "other_endings": ["in the same DFT with MgTi₂O₅ ending in MgO, O at 1.4 Å, TiO at 1.8 Å, which ranks 0.78 J/m² behind: valence offset −0.50 eV, conduction offset −1.34 eV, dipole −1.45 eV and work of separation 1.39 J/m², with a bare ionisation energy of 6.23 eV for MgTi₂O₅ and O–Al nearest across (its joined cell's furthest atom, of Ca, moved 0.90 Å; less sure, for a rearranged bare slab)"], "bonding": "shortest distance across 1.79 Å (O–Al, the film's atom first); contacts within 1.17 times their covalent radii and 0.7 Å of both atoms' shortest: O–Al 1.3 per nm² at 1.79 Å, Ti–O 4.0 per nm² at 1.84–1.97 Å, O–Ca 5.3 per nm² at 2.30–2.82 Å", "structure": {"cell_A": [[5.214, 0.0, 0.0], [0.0, 14.377, 0.0], [0.0, 0.0, 51.2]], "symbols": "O O O Al O O Ca Ca Al Al Ca Ca O O Al O O O O O O Al O O Ca Ca Al Al Ca Ca O O Al O O O O O O Al O O Ca Ca Al Al Ca Ca O O Al O O O O O O Al O O Ca Ca Al Al Ca Ca O O Al O O O O O O Al O O Ca Ca Al Al Ca Ca O O Al O O O O O O Al O O Ca Ca Al Al Ca Ca O O Al O O O O O O Al O O Ca Ca Al Al Ca Ca O O Al O O O Mg O O Ti O O Ti O Mg O O Ti O O Ti O Mg O O Ti O O Ti O Mg O O Ti O O Ti O Mg O O Ti O O Ti O Mg O O Ti O O Ti O Mg O O Ti O O Ti O Mg O O Ti O O Ti O Mg O O Ti O O Ti O Mg O O Ti O O Ti O Mg O O Ti O O Ti O Mg O O Ti O O Ti O Mg O O Ti O O Ti O Mg O O Ti O O Ti O Mg O O Ti O O Ti O Mg O O Ti O O Ti O", "substrate_atoms": 126, "positions_from_the_learned_potential_A": [[1.18, 7.24, 6.74], [1.18, 14.33, 6.74], [0.65, 10.78, 7.09], [2.28, 10.78, 7.52], [2.86, 2.01, 7.49], [2.86, 5.18, 7.48], [5.21, 1.57, 7.61], [5.21, 5.62, 7.6], [2.47, 0.21, 7.91], [2.47, 6.98, 7.9], [5.21, 12.74, 7.83], [5.21, 8.82, 7.83], [2.88, 12.31, 8.01], [2.88, 9.24, 8.01], [2.48, 3.6, 8.14], [0.7, 3.6, 8.49], [1.39, 6.95, 9.31], [1.39, 0.23, 9.31], [3.99, 0.14, 9.01], [3.99, 7.04, 9.01], [3.28, 3.6, 9.73], [5.03, 3.6, 10.07], [0.16, 9.21, 10.18], [0.16, 12.36, 10.18], [2.64, 8.73, 10.32], [2.64, 12.84, 10.32], [0.06, 7.2, 10.5], [0.06, 14.37, 10.5], [2.65, 5.6, 10.67], [2.65, 1.59, 10.67], [0.1, 5.14, 10.82], [0.1, 2.05, 10.81], [5.03, 10.78, 10.87], [3.26, 10.78, 11.22], [3.93, 14.23, 11.79], [3.93, 7.34, 11.79], [1.33, 7.34, 11.9], [1.33, 14.23, 11.9], [0.65, 10.78, 12.46], [2.4, 10.78, 12.79], [2.73, 2.03, 12.89], [2.73, 5.16, 12.89], [0.02, 1.54, 13.06], [0.02, 5.64, 13.06], [2.66, 14.38, 13.19], [2.66, 7.19, 13.19], [0.02, 12.83, 13.32], [0.02, 8.73, 13.32], [2.73, 12.35, 13.48], [2.73, 9.22, 13.48], [2.4, 3.59, 13.59], [0.65, 3.59, 13.92], [1.35, 7.04, 14.52], [1.35, 0.15, 14.52], [3.95, 0.15, 14.55], [3.95, 7.04, 14.55], [3.25, 3.59, 15.15], [5.01, 3.59, 15.48], [0.13, 9.22, 15.59], [0.13, 12.35, 15.59], [2.62, 8.73, 15.76], [2.62, 12.83, 15.76], [0.05, 7.19, 15.88], [0.05, 14.38, 15.88], [2.62, 5.64, 16.01], [2.62, 1.54, 16.01], [0.13, 5.16, 16.18], [0.13, 2.03, 16.18], [5.01, 10.78, 16.29], [3.25, 10.78, 16.62], [3.95, 14.23, 17.22], [3.95, 7.33, 17.22], [1.35, 7.33, 17.25], [1.35, 14.23, 17.25], [0.65, 10.78, 17.85], [2.4, 10.78, 18.18], [2.73, 2.03, 18.28], [2.73, 5.16, 18.28], [0.02, 1.54, 18.45], [0.02, 5.64, 18.45], [2.66, 14.38, 18.58], [2.66, 7.19, 18.58], [0.02, 12.83, 18.71], [0.02, 8.73, 18.71], [2.73, 12.35, 18.88], [2.73, 9.22, 18.88], [2.4, 3.59, 18.98], [0.65, 3.59, 19.31], [1.37, 7.04, 19.97], [1.33, 0.15, 19.87], [3.95, 0.14, 19.96], [3.97, 7.05, 19.91], [3.28, 3.61, 20.52], [5.02, 3.62, 20.9], [0.2, 9.19, 20.97], [0.11, 12.29, 20.92], [2.59, 8.73, 21.06], [2.66, 12.79, 21.11], [0.02, 7.2, 21.3], [0.07, 14.32, 21.26], [2.6, 5.6, 21.5], [2.64, 1.58, 21.45], [0.14, 5.22, 21.59], [0.14, 2.08, 21.65], [5.02, 10.74, 21.68], [3.25, 10.7, 21.94], [4.05, 14.18, 22.66], [3.88, 7.43, 22.51], [1.28, 7.35, 22.99], [1.41, 14.2, 22.45], [0.65, 10.76, 23.25], [2.41, 10.82, 23.5], [2.79, 1.73, 23.85], [2.94, 4.6, 23.46], [5.19, 1.4, 23.92], [5.07, 5.37, 23.89], [2.58, 14.2, 23.77], [2.78, 7.63, 23.89], [5.08, 12.58, 24.49], [0.1, 8.95, 24.64], [2.86, 12.38, 24.05], [2.79, 9.38, 24.42], [2.4, 3.33, 24.48], [0.61, 3.35, 24.81], [3.9, 6.93, 25.07], [1.29, 14.18, 25.05], [0.02, 0.95, 44.34], [1.22, 13.72, 44.46], [3.73, 0.34, 43.29], [2.1, 14.05, 42.8], [1.02, 1.32, 42.64], [0.44, 13.43, 41.48], [4.53, 0.66, 41.42], [2.93, 0.03, 40.97], [1.54, 13.82, 39.64], [0.12, 0.97, 39.64], [2.94, 14.36, 38.3], [4.55, 0.7, 37.82], [0.47, 13.44, 37.78], [0.99, 1.29, 36.56], [2.13, 14.05, 36.53], [3.74, 0.39, 36.05], [5.14, 0.91, 34.71], [1.34, 13.76, 34.71], [3.74, 0.38, 33.38], [2.13, 14.04, 32.9], [1.0, 1.29, 32.86], [0.47, 13.44, 31.64], [4.54, 0.69, 31.6], [2.94, 14.35, 31.12], [1.56, 13.88, 29.77], [0.11, 0.96, 29.76], [2.93, 0.14, 28.41], [4.59, 0.69, 27.91], [0.45, 13.43, 27.91], [1.01, 1.41, 26.92], [2.12, 14.03, 26.69], [3.79, 0.09, 26.05], [3.93, 4.54, 44.34], [5.13, 2.94, 44.46], [2.43, 3.93, 43.29], [0.8, 3.27, 42.8], [4.93, 4.91, 42.64], [4.36, 2.64, 41.48], [3.22, 4.26, 41.42], [1.63, 3.62, 40.97], [0.24, 3.04, 39.64], [4.04, 4.56, 39.64], [1.64, 3.57, 38.3], [3.24, 4.29, 37.82], [4.38, 2.65, 37.78], [4.9, 4.89, 36.56], [0.83, 3.26, 36.53], [2.43, 3.98, 36.05], [3.83, 4.5, 34.71], [0.04, 2.98, 34.71], [2.44, 3.98, 33.38], [0.83, 3.26, 32.9], [4.91, 4.89, 32.86], [4.38, 2.65, 31.64], [3.24, 4.29, 31.6], [1.64, 3.57, 31.12], [0.25, 3.06, 29.79], [4.03, 4.57, 29.77], [1.61, 3.77, 28.44], [3.29, 4.28, 27.95], [4.4, 2.68, 27.95], [4.94, 4.96, 26.79], [0.79, 3.26, 26.77], [2.63, 3.68, 26.21], [2.63, 8.14, 44.34], [3.82, 6.54, 44.46], [1.13, 7.53, 43.29], [4.71, 6.86, 42.8], [3.63, 8.5, 42.64], [3.05, 6.24, 41.48], [1.92, 7.85, 41.42], [0.32, 7.21, 40.97], [4.15, 6.63, 39.64], [2.73, 8.16, 39.64], [0.33, 7.17, 38.3], [1.94, 7.89, 37.82], [3.08, 6.25, 37.78], [3.6, 8.48, 36.56], [4.74, 6.86, 36.53], [1.13, 7.57, 36.05], [2.53, 8.1, 34.71], [3.95, 6.57, 34.71], [1.13, 7.57, 33.38], [4.74, 6.85, 32.9], [3.6, 8.48, 32.86], [3.08, 6.25, 31.64], [1.94, 7.88, 31.6], [0.33, 7.16, 31.12], [4.13, 6.66, 29.82], [2.71, 8.16, 29.79], [0.31, 7.21, 28.5], [1.9, 7.86, 27.93], [3.03, 6.25, 27.93], [3.65, 8.6, 27.01], [4.64, 6.82, 26.8], [1.08, 7.56, 26.18], [1.33, 11.73, 44.34], [2.52, 10.13, 44.46], [5.04, 11.12, 43.29], [3.4, 10.46, 42.8], [2.33, 12.1, 42.64], [1.75, 9.83, 41.48], [0.62, 11.45, 41.42], [4.23, 10.81, 40.97], [2.85, 10.23, 39.64], [1.43, 11.75, 39.64], [4.24, 10.76, 38.3], [0.63, 11.48, 37.82], [1.77, 9.84, 37.78], [2.3, 12.08, 36.56], [3.44, 10.45, 36.53], [5.04, 11.17, 36.05], [1.23, 11.69, 34.71], [2.64, 10.17, 34.71], [5.04, 11.17, 33.38], [3.44, 10.45, 32.9], [2.3, 12.08, 32.86], [1.78, 9.84, 31.64], [0.63, 11.48, 31.6], [4.24, 10.76, 31.12], [2.83, 10.21, 29.83], [1.42, 11.77, 29.74], [4.17, 10.93, 28.47], [0.7, 11.5, 27.96], [1.66, 9.83, 27.96], [2.21, 12.04, 26.78], [3.39, 10.43, 26.9], [4.94, 10.93, 26.08]], "relaxed_positions_A": [[1.18, 7.24, 6.74], [1.18, 14.33, 6.74], [0.65, 10.78, 7.09], [2.28, 10.78, 7.52], [2.86, 2.01, 7.49], [2.86, 5.18, 7.48], [5.21, 1.57, 7.61], [5.21, 5.62, 7.6], [2.47, 0.21, 7.91], [2.47, 6.98, 7.9], [5.21, 12.74, 7.83], [5.21, 8.82, 7.83], [2.88, 12.31, 8.01], [2.88, 9.24, 8.01], [2.48, 3.6, 8.14], [0.7, 3.6, 8.49], [1.39, 6.95, 9.31], [1.39, 0.23, 9.31], [3.99, 0.14, 9.01], [3.99, 7.04, 9.01], [3.28, 3.6, 9.73], [5.03, 3.6, 10.07], [0.16, 9.21, 10.18], [0.16, 12.36, 10.18], [2.64, 8.73, 10.32], [2.64, 12.84, 10.32], [0.06, 7.2, 10.5], [0.06, 14.37, 10.5], [2.65, 5.6, 10.67], [2.65, 1.59, 10.67], [0.1, 5.14, 10.82], [0.1, 2.05, 10.81], [5.03, 10.78, 10.87], [3.26, 10.78, 11.22], [3.93, 14.23, 11.79], [3.93, 7.34, 11.79], [1.33, 7.34, 11.9], [1.33, 14.23, 11.9], [0.65, 10.78, 12.46], [2.4, 10.78, 12.79], [2.73, 2.03, 12.89], [2.73, 5.16, 12.89], [0.02, 1.54, 13.06], [0.02, 5.64, 13.06], [2.66, 14.38, 13.19], [2.66, 7.19, 13.19], [0.02, 12.83, 13.32], [0.02, 8.73, 13.32], [2.73, 12.35, 13.48], [2.73, 9.22, 13.48], [2.4, 3.59, 13.59], [0.65, 3.59, 13.92], [1.35, 7.04, 14.52], [1.35, 0.15, 14.52], [3.95, 0.15, 14.55], [3.95, 7.04, 14.55], [3.25, 3.59, 15.15], [5.01, 3.59, 15.48], [0.13, 9.22, 15.59], [0.13, 12.35, 15.59], [2.62, 8.73, 15.76], [2.62, 12.83, 15.76], [0.05, 7.19, 15.88], [0.05, 14.38, 15.88], [2.62, 5.64, 16.01], [2.62, 1.54, 16.01], [0.13, 5.16, 16.18], [0.13, 2.03, 16.18], [5.01, 10.78, 16.29], [3.25, 10.78, 16.62], [3.95, 14.23, 17.22], [3.95, 7.33, 17.22], [1.35, 7.33, 17.25], [1.35, 14.23, 17.25], [0.65, 10.78, 17.85], [2.4, 10.78, 18.18], [2.73, 2.03, 18.28], [2.73, 5.16, 18.28], [0.02, 1.54, 18.45], [0.02, 5.64, 18.45], [2.66, 14.38, 18.58], [2.66, 7.19, 18.58], [0.02, 12.83, 18.71], [0.02, 8.73, 18.71], [2.73, 12.35, 18.88], [2.73, 9.22, 18.88], [2.4, 3.59, 18.98], [0.65, 3.59, 19.31], [1.37, 7.04, 19.99], [1.33, 0.15, 19.88], [3.94, 0.14, 19.98], [3.97, 7.05, 19.91], [3.27, 3.6, 20.53], [5.02, 3.62, 20.9], [0.2, 9.19, 20.97], [0.12, 12.29, 20.93], [2.59, 8.74, 21.06], [2.66, 12.79, 21.1], [0.02, 7.21, 21.3], [0.07, 14.3, 21.27], [2.61, 5.6, 21.5], [2.63, 1.58, 21.44], [0.13, 5.22, 21.59], [0.15, 2.09, 21.67], [5.02, 10.74, 21.69], [3.25, 10.71, 21.95], [4.05, 14.17, 22.68], [3.87, 7.42, 22.51], [1.27, 7.35, 23.01], [1.41, 14.2, 22.46], [0.65, 10.76, 23.26], [2.41, 10.82, 23.51], [2.78, 1.74, 23.86], [2.92, 4.63, 23.49], [5.2, 1.41, 23.91], [5.08, 5.37, 23.89], [2.58, 14.2, 23.77], [2.79, 7.62, 23.89], [5.09, 12.59, 24.48], [0.11, 8.93, 24.62], [2.86, 12.38, 24.08], [2.79, 9.37, 24.42], [2.4, 3.34, 24.49], [0.61, 3.36, 24.83], [3.91, 6.94, 25.08], [1.3, 14.19, 25.07], [0.02, 0.95, 44.35], [1.21, 13.73, 44.47], [3.73, 0.34, 43.3], [2.09, 14.06, 42.81], [1.02, 1.32, 42.65], [0.44, 13.43, 41.49], [4.52, 0.67, 41.43], [2.92, 0.03, 40.98], [1.54, 13.83, 39.64], [0.12, 0.97, 39.64], [2.93, 14.36, 38.31], [4.54, 0.7, 37.83], [0.46, 13.44, 37.79], [0.99, 1.3, 36.57], [2.13, 14.05, 36.53], [3.73, 0.39, 36.05], [5.13, 0.91, 34.72], [1.33, 13.77, 34.72], [3.73, 0.39, 33.38], [2.13, 14.05, 32.91], [0.99, 1.3, 32.87], [0.46, 13.44, 31.65], [4.54, 0.7, 31.61], [2.93, 14.36, 31.13], [1.54, 13.88, 29.78], [0.09, 0.97, 29.78], [2.91, 0.15, 28.44], [4.57, 0.7, 27.91], [0.45, 13.44, 27.93], [1.0, 1.42, 26.94], [2.12, 14.05, 26.71], [3.8, 0.12, 26.09], [3.93, 4.55, 44.35], [5.12, 2.95, 44.47], [2.42, 3.94, 43.3], [0.79, 3.27, 42.81], [4.93, 4.91, 42.65], [4.35, 2.65, 41.49], [3.22, 4.26, 41.43], [1.62, 3.63, 40.98], [0.23, 3.05, 39.64], [4.03, 4.57, 39.64], [1.63, 3.58, 38.31], [3.23, 4.3, 37.83], [4.37, 2.66, 37.79], [4.9, 4.89, 36.57], [0.82, 3.27, 36.53], [2.43, 3.98, 36.05], [3.83, 4.51, 34.72], [0.03, 2.98, 34.72], [2.43, 3.98, 33.38], [0.82, 3.27, 32.91], [4.9, 4.89, 32.87], [4.38, 2.66, 31.65], [3.23, 4.29, 31.61], [1.63, 3.57, 31.13], [0.23, 3.06, 29.8], [4.01, 4.57, 29.79], [1.6, 3.77, 28.46], [3.27, 4.3, 27.96], [4.39, 2.69, 27.97], [4.93, 4.97, 26.81], [0.78, 3.27, 26.79], [2.61, 3.7, 26.23], [2.62, 8.14, 44.35], [3.82, 6.54, 44.47], [1.12, 7.53, 43.3], [4.7, 6.87, 42.81], [3.62, 8.51, 42.65], [3.04, 6.24, 41.49], [1.91, 7.86, 41.43], [0.31, 7.22, 40.98], [4.14, 6.64, 39.64], [2.73, 8.16, 39.64], [0.33, 7.17, 38.31], [1.93, 7.89, 37.83], [3.07, 6.25, 37.79], [3.59, 8.49, 36.57], [4.73, 6.86, 36.53], [1.12, 7.58, 36.05], [2.52, 8.1, 34.72], [3.94, 6.58, 34.72], [1.13, 7.58, 33.38], [4.73, 6.86, 32.91], [3.6, 8.49, 32.87], [3.07, 6.25, 31.65], [1.93, 7.89, 31.61], [0.33, 7.17, 31.13], [4.11, 6.66, 29.82], [2.7, 8.17, 29.82], [0.31, 7.22, 28.52], [1.9, 7.88, 27.94], [3.04, 6.26, 27.95], [3.65, 8.61, 27.02], [4.64, 6.83, 26.81], [1.09, 7.58, 26.19], [1.32, 11.74, 44.35], [2.51, 10.14, 44.47], [5.03, 11.13, 43.3], [3.4, 10.46, 42.81], [2.32, 12.1, 42.65], [1.74, 9.84, 41.49], [0.61, 11.45, 41.43], [4.23, 10.81, 40.98], [2.84, 10.23, 39.64], [1.42, 11.76, 39.64], [4.24, 10.77, 38.31], [0.63, 11.48, 37.83], [1.77, 9.85, 37.79], [2.29, 12.08, 36.57], [3.43, 10.46, 36.53], [5.03, 11.17, 36.05], [1.22, 11.7, 34.72], [2.64, 10.17, 34.72], [5.04, 11.17, 33.38], [3.43, 10.45, 32.91], [2.29, 12.08, 32.87], [1.77, 9.85, 31.65], [0.63, 11.48, 31.61], [4.24, 10.76, 31.13], [2.81, 10.22, 29.84], [1.4, 11.77, 29.77], [4.18, 10.93, 28.5], [0.69, 11.51, 27.97], [1.68, 9.84, 27.99], [2.23, 12.05, 26.82], [3.4, 10.44, 26.92], [4.96, 10.95, 26.11]], "largest_force_eV_per_A": 0.015}, "notes_on_the_results": {"warnings": ["Ca₂Al₂O₅'s bare levels, and so the dipole, are those of its partly filled plane, and may be far from a real surface's. So may the line-up, where the crystals hardly bond.", "The joined cell has rearranged, moving an atom of O in Ca₂Al₂O₅ by 2.6 Å, and another search could end elsewhere.", "Alone, the slab of Ca₂Al₂O₅ has rearranged, moving an atom of O by 2.5 Å, much as in the joined cell. Its bare levels are that slab's, and the work is measured against it."]}, "run_times": ["structure search with the learned potential PET-MAD and D3 (254 atoms): 524 s on 16 vCPUs (Intel Xeon).", "r²SCAN+rVV10 potentials and edges of a bulk crystal in our DFT code, 2 runs (16 to 18 atoms): 8 to 15 s each on 16 vCPUs (AMD EPYC, Intel Xeon).", "HSE06 band edges of a bulk crystal in our DFT code, 2 runs (16 to 18 atoms): 14 to 21 s each on 16 vCPUs (AMD EPYC, Intel Xeon).", "r²SCAN+rVV10 relaxation of a slab in our DFT code, 5 runs (126 to 254 atoms): 163 to 1,817 s each on 16 vCPUs (Intel Xeon).", "r²SCAN+rVV10 single point of a slab in our DFT code, 5 runs (126 to 254 atoms): 85 to 553 s each on 16 vCPUs (Intel Xeon)."]}